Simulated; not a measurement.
{"series": "Thermal ALD on Rh(100) with Si2H6", "what_changes": "the metal's precursor", "about": "These values are gathered from the members' own records, and the series may have further members that aren't given here. A pair of members is compared in the methods that have both. The methods disagree on it if two put it in opposite orders, each by more than any stated margin, and it's otherwise too close to tell if one is within that margin. Signs are counted likewise. A percentage is null where the mean size is within the margin. Agreement between methods doesn't show that they're right.", "quantities": [{"quantity": "the lowest temperature at which the film grows, limited or not, in K", "methods_and_checks": ["Our own mean-field simulations of thermal ALD on one face of the film, every 25 °C from 50 to 650 °C, with rate constants from plane-wave DFT: rev-vdW-DF2's structures and vibrations, and each functional's single points. Doses are 10 Pa of the precursor for 2 s and 100 Pa of each co-reactant for 10 s. optB88-vdW is close kin to rev-vdW-DF2, and RPBE has no dispersion, which can give a molecule a false barrier to landing. The model has only the film's own surface and buries free carbon only where a quantity says so, so it can miss the decomposition that ends a real window. It assumes that by-products never return, so that an uphill cycle can run, that a dose of Si or B limits itself, and that just one layer of a compound film can react in a cycle, and mixes freely. It also assumes that H and a co-reactant's own species don't crowd the precursor's, though in DFT's layers they do. Many windows rest on that, so a note gives rev-vdW-DF2's value with shared crowding where it differs. Each cycle has its own list of steps, whose choice can change a carbon-bearing precursor's growth hundreds of times, and decide whether there is any. A full layer can jam, since a step's products need their whole size in it, which can give a false lack of growth. Growth can be very sensitive to those sizes: making one residue 7% smaller cut one cycle's a hundredfold, and giving fragments that differ only in H their own sizes, in place of one, moved some onsets by over 200 K, in several functionals alike. Growth counts as the film's where it's near its composition, the precursor doesn't go on depositing with its residues, and no one foreign solid stays favoured, with over one atom a nm² of its foreign elements on the face, through all the doses (in unlimited growth, the precursor's) of the last cycle, or of most of the last ones where they swing. One usually is after some dose, so a real film may be impure. Growth doesn't count as self-limited where a longer dose of the precursor, or of a co-reactant with Al or Zn, was found to raise the deposit steeply, to several layers. All four functionals put every checked deposition from a halide, a carbonyl or RuO4 too far uphill, by about half of its enthalpy's mean size, so a lack of growth, or etching, may be false even where they agree. This model missed our pass mark against published processes (70% of each outcome right, and temperatures within 50 K, better than guessing their median and 75% in order). So did an earlier version, whose cases guided its changes. It ran at its own doses, on flat faces, and is fitted to no case, but wasn't built blind to any. Growth counted, self-limited or not, at any temperature that the paper tried, unless one foreign solid stayed favoured. The figures are rev-vdW-DF2's. Its new cases are too few for a pass. Of 6 processes that grew the metal, it grew it in 3, but all of those are just old cases with one more dose. In 6 that grew an oxide or a nitride, it grew no metal, but nothing else either. For 7 precursors, its temperatures of decomposition were a mean 219 K from the published ones (42% of the absolute temperature; +162 K with its sign), or 120 K (23%; +40 K) if their carbon can become graphite, against 85 K for guessing their median. Many of the published ones are only upper bounds, and one is disputed. On the old cases, which are no test of the changes, it grew the metal in 19 of the 24 that did (RPBE in 4, and rev-vdW-DF2 in 2 if every adsorbate crowds every other), and wrongly in 3 of the 11 that didn't. It was off by 78 K (16%; +58 K) in 18 lowest reported temperatures of growth, against 47 K for guessing, and by 267 K (50%; +255 K) in 8 of decomposition, or 126 K (24%; +37 K) with graphite, against 86 K. Temperatures outside 50 to 650 °C count as those ends, and without graphite 9 of the 15 precursors didn't decompose below 650 °C. Most of the processes that grew the metal burn the ligands of Ru, Rh or Ir, and none confirms the model's growth from a chloride, or of a silicide or an aluminide. The model also missed our pass mark on published processes for Co, Cu, Ni, Pt, W and four nitrides, with no silicide or aluminide among them. They were listed beforehand, but the model was then changed after runs on closely related cycles, and a few weren't calculated. In rev-vdW-DF2 it grew the metal in 13 of 15 that did (7 if every adsorbate crowds every other, and 4 in RPBE), though two of those were only a Cu precursor's own decomposition. The count stayed at 13 until more of nitrogen's steps were added, which made it 14, but that came after these results had been seen, so the gain is no test. It grew the metal in just 2 of 12 more that had been set aside as poorer tests. It grew a conducting nitride in 2 of 10 that did, and only from 450 °C. Of 28 that gave an oxide, another nitride or nothing, it wrongly grew the conductor in 11 (4 with that crowding), and nothing in 14. With O₂ or O₃ as the only co-reactant, all 12 processes of Co, Cu, Ni and W really gave oxides, but it gave the metal in 7. It was off by a mean 122 K (23% of the absolute temperature; +89 K with its sign) in 11 lowest reported temperatures of growth, most of all on the nitrides, against 79 K for guessing their median. In 11 temperatures of decomposition, many only bounds and none on Cu or Ni, it was off by 264 K (51%; +264 K), or 135 K (26%; +84 K) with graphite, against 66 K. Those figures count as 650 °C the 2 that didn't grow below that, and the 7 that didn't decompose (1 with graphite)."], "members": [{"member": "Rh(C2H4)2(acac)", "note": "None up to 923 K in rev-vdW-DF2, r²SCAN+rVV10, optB88-vdW and RPBE. The precursor's carbon has no sink in the model's main runs, so any that stays shuts the face, and limits the growth by assumption. A lack of deposition by the precursor alone, or a window's upper end, is therefore no sign that it's stable. In the other limit, if its carbon can also become graphite with no barrier, which may be too easy, the precursor alone first goes on depositing at 175 °C in rev-vdW-DF2. Only bare C atoms and chains become graphite, so any other fragments can jam the face, and delay that by over 100 K."}, {"member": "Rh(acac)(CO)2", "note": "None up to 923 K in rev-vdW-DF2, r²SCAN+rVV10, optB88-vdW and RPBE. The precursor's carbon has no sink in the model's main runs, so any that stays shuts the face, and limits the growth by assumption. A lack of deposition by the precursor alone, or a window's upper end, is therefore no sign that it's stable. In the other limit, if its carbon can also become graphite with no barrier, which may be too easy, the precursor alone first goes on depositing at 125 °C in rev-vdW-DF2. Only bare C atoms and chains become graphite, so any other fragments can jam the face, and delay that by over 100 K. Near or below the simulated amounts of C*, DFT's layers rebuild the face or react, so their saturation is unsure, and a real face may go on reacting."}, {"member": "Rh(acac)(cod)", "note": "None up to 923 K in rev-vdW-DF2, r²SCAN+rVV10, optB88-vdW and RPBE. The precursor's carbon has no sink in the model's main runs, so any that stays shuts the face, and limits the growth by assumption. A lack of deposition by the precursor alone, or a window's upper end, is therefore no sign that it's stable. In the other limit, if its carbon can also become graphite with no barrier, which may be too easy, the precursor alone first goes on depositing at 275 °C in rev-vdW-DF2. Only bare C atoms and chains become graphite, so any other fragments can jam the face, and delay that by over 100 K. Near or below the simulated amounts of C*, DFT's layers rebuild the face or react, so their saturation is unsure, and a real face may go on reacting."}, {"member": "Rh(acac)3", "note": "None up to 923 K in rev-vdW-DF2, r²SCAN+rVV10, optB88-vdW and RPBE. The precursor's carbon has no sink in the model's main runs, so any that stays shuts the face, and limits the growth by assumption. A lack of deposition by the precursor alone, or a window's upper end, is therefore no sign that it's stable. In the other limit, if its carbon can also become graphite with no barrier, which may be too easy, the precursor alone first goes on depositing at 225 °C in rev-vdW-DF2. Only bare C atoms and chains become graphite, so any other fragments can jam the face, and delay that by over 100 K."}, {"member": "Rh(hfac)(CO)2", "note": "None up to 923 K in rev-vdW-DF2, r²SCAN+rVV10, optB88-vdW and RPBE. The precursor's carbon has no sink in the model's main runs, so any that stays shuts the face, and limits the growth by assumption. A lack of deposition by the precursor alone, or a window's upper end, is therefore no sign that it's stable. In the other limit, if its carbon can also become graphite with no barrier, which may be too easy, the precursor alone still stops up to 650 °C in rev-vdW-DF2. Other residues, or fragments that don't reach bare C, can still shut the face, so that is no sign of stability either."}, {"member": "[RhCl(CO)2]2", "note": "With shared crowding, none. The cycles already deposit from 348 K in rev-vdW-DF2 (solid RhSi), 348 K in r²SCAN+rVV10 (solid RhSi), 323 K in optB88-vdW (solid RhSi) and 323 K in RPBE (solid RhSi), and only the favouring of that solid keeps this from counting. How much of it would form wasn't calculated. The precursor's carbon has no sink in the model's main runs, so any that stays shuts the face, and limits the growth by assumption. A lack of deposition by the precursor alone, or a window's upper end, is therefore no sign that it's stable. In the other limit, if its carbon can also become graphite with no barrier, which may be too easy, the precursor alone first goes on depositing at 200 °C in rev-vdW-DF2. Only bare C atoms and chains become graphite, so any other fragments can jam the face, and delay that by over 100 K. RhCl3 (which is assumed to be as volatile as RhI3) leaves as fast as its vapour pressure in the model allows at 475 to 575 °C in rev-vdW-DF2; 550 to 650 °C in r²SCAN+rVV10; 525 to 650 °C in optB88-vdW. That rate is an upper bound, and the pressure can be several powers of ten off, so any etching, onset or end of growth there is unsure. At 125 to 200 °C in rev-vdW-DF2; 150 to 275 °C in r²SCAN+rVV10; 200 °C in optB88-vdW; 150 to 175 °C in RPBE growth counts as unlimited only because it's over 30 atoms a nm². It may be saturated, since one layer of Si or B can reduce about 70. At 75 °C in optB88-vdW the cycles don't settle, but swing, and their mean is given. Such swings need the model's uniform layer, and may not be real.", "rev-vdW-DF2": 523.0, "r²SCAN+rVV10": 573.0, "optB88-vdW": 498.0, "RPBE": 448.0}, {"member": "[RhCl(PF3)2]2", "note": "None up to 923 K in r²SCAN+rVV10. With shared crowding, none. The cycles already deposit from 323 K in rev-vdW-DF2 (solid RhSi), 323 K in r²SCAN+rVV10 (solid Rh2Si), 323 K in optB88-vdW (solid RhSi) and 323 K in RPBE (solid RhSi), and only the favouring of that solid keeps this from counting. How much of it would form wasn't calculated. At 50 to 125 °C in r²SCAN+rVV10; 200 to 350 °C in RPBE growth counts as unlimited only because it's over 30 atoms a nm². It may be saturated, since one layer of Si or B can reduce about 70. Growth counts as self-limited at 150 to 500 °C in r²SCAN+rVV10, though it's unlimited at a lower temperature. Only thresholds tell the two apart, so it may still rise in step with the dose. At 50 °C in rev-vdW-DF2; 50 °C in RPBE the cycles don't settle, but swing, and their mean is given. Such swings need the model's uniform layer, and may not be real.", "rev-vdW-DF2": 698.0, "optB88-vdW": 648.0, "RPBE": 523.0}], "agreement": {"margin": 25.0, "all methods but RPBE": {"on_each_member's_sign": {"agree": 2, "disagree": 0}, "on_each_pair's_order": {"agree": 1, "disagree": 0}}, "all methods": {"on_each_member's_sign": {"agree": 2, "disagree": 0}, "on_each_pair's_order": {"agree": 1, "disagree": 0}}, "optB88-vdW against rev-vdW-DF2": {"on_each_member's_sign": {"agree": 2, "disagree": 0}, "on_each_pair's_order": {"agree": 1, "disagree": 0}, "mean_difference": -37.5, "mean_absolute_difference_as_percent_of_the_mean_size": 6.1, "mean_absolute_difference_in_changes_between_members_as_percent_of_their_mean_size": 14.3}, "RPBE against rev-vdW-DF2": {"on_each_member's_sign": {"agree": 2, "disagree": 0}, "on_each_pair's_order": {"agree": 1, "disagree": 0}, "mean_difference": -125.0, "mean_absolute_difference_as_percent_of_the_mean_size": 20.5, "mean_absolute_difference_in_changes_between_members_as_percent_of_their_mean_size": 57.1}}}, {"quantity": "the lowest temperature at which the precursor by itself goes on depositing its metal, or a carbide, nitride, oxide or phosphide of it, in K", "methods_and_checks": ["Our own mean-field simulations of thermal ALD on one face of the film, every 25 °C from 50 to 650 °C, with rate constants from plane-wave DFT: rev-vdW-DF2's structures and vibrations, and each functional's single points. Doses are 10 Pa of the precursor for 2 s and 100 Pa of each co-reactant for 10 s. optB88-vdW is close kin to rev-vdW-DF2, and RPBE has no dispersion, which can give a molecule a false barrier to landing. The model has only the film's own surface and buries free carbon only where a quantity says so, so it can miss the decomposition that ends a real window. It assumes that by-products never return, so that an uphill cycle can run, that a dose of Si or B limits itself, and that just one layer of a compound film can react in a cycle, and mixes freely. It also assumes that H and a co-reactant's own species don't crowd the precursor's, though in DFT's layers they do. Many windows rest on that, so a note gives rev-vdW-DF2's value with shared crowding where it differs. Each cycle has its own list of steps, whose choice can change a carbon-bearing precursor's growth hundreds of times, and decide whether there is any. A full layer can jam, since a step's products need their whole size in it, which can give a false lack of growth. Growth can be very sensitive to those sizes: making one residue 7% smaller cut one cycle's a hundredfold, and giving fragments that differ only in H their own sizes, in place of one, moved some onsets by over 200 K, in several functionals alike. Growth counts as the film's where it's near its composition, the precursor doesn't go on depositing with its residues, and no one foreign solid stays favoured, with over one atom a nm² of its foreign elements on the face, through all the doses (in unlimited growth, the precursor's) of the last cycle, or of most of the last ones where they swing. One usually is after some dose, so a real film may be impure. Growth doesn't count as self-limited where a longer dose of the precursor, or of a co-reactant with Al or Zn, was found to raise the deposit steeply, to several layers. All four functionals put every checked deposition from a halide, a carbonyl or RuO4 too far uphill, by about half of its enthalpy's mean size, so a lack of growth, or etching, may be false even where they agree. This model missed our pass mark against published processes (70% of each outcome right, and temperatures within 50 K, better than guessing their median and 75% in order). So did an earlier version, whose cases guided its changes. It ran at its own doses, on flat faces, and is fitted to no case, but wasn't built blind to any. Growth counted, self-limited or not, at any temperature that the paper tried, unless one foreign solid stayed favoured. The figures are rev-vdW-DF2's. Its new cases are too few for a pass. Of 6 processes that grew the metal, it grew it in 3, but all of those are just old cases with one more dose. In 6 that grew an oxide or a nitride, it grew no metal, but nothing else either. For 7 precursors, its temperatures of decomposition were a mean 219 K from the published ones (42% of the absolute temperature; +162 K with its sign), or 120 K (23%; +40 K) if their carbon can become graphite, against 85 K for guessing their median. Many of the published ones are only upper bounds, and one is disputed. On the old cases, which are no test of the changes, it grew the metal in 19 of the 24 that did (RPBE in 4, and rev-vdW-DF2 in 2 if every adsorbate crowds every other), and wrongly in 3 of the 11 that didn't. It was off by 78 K (16%; +58 K) in 18 lowest reported temperatures of growth, against 47 K for guessing, and by 267 K (50%; +255 K) in 8 of decomposition, or 126 K (24%; +37 K) with graphite, against 86 K. Temperatures outside 50 to 650 °C count as those ends, and without graphite 9 of the 15 precursors didn't decompose below 650 °C. Most of the processes that grew the metal burn the ligands of Ru, Rh or Ir, and none confirms the model's growth from a chloride, or of a silicide or an aluminide. The model also missed our pass mark on published processes for Co, Cu, Ni, Pt, W and four nitrides, with no silicide or aluminide among them. They were listed beforehand, but the model was then changed after runs on closely related cycles, and a few weren't calculated. In rev-vdW-DF2 it grew the metal in 13 of 15 that did (7 if every adsorbate crowds every other, and 4 in RPBE), though two of those were only a Cu precursor's own decomposition. The count stayed at 13 until more of nitrogen's steps were added, which made it 14, but that came after these results had been seen, so the gain is no test. It grew the metal in just 2 of 12 more that had been set aside as poorer tests. It grew a conducting nitride in 2 of 10 that did, and only from 450 °C. Of 28 that gave an oxide, another nitride or nothing, it wrongly grew the conductor in 11 (4 with that crowding), and nothing in 14. With O₂ or O₃ as the only co-reactant, all 12 processes of Co, Cu, Ni and W really gave oxides, but it gave the metal in 7. It was off by a mean 122 K (23% of the absolute temperature; +89 K with its sign) in 11 lowest reported temperatures of growth, most of all on the nitrides, against 79 K for guessing their median. In 11 temperatures of decomposition, many only bounds and none on Cu or Ni, it was off by 264 K (51%; +264 K), or 135 K (26%; +84 K) with graphite, against 66 K. Those figures count as 650 °C the 2 that didn't grow below that, and the 7 that didn't decompose (1 with graphite)."], "members": [{"member": "Rh(C2H4)2(acac)", "note": "No temperature can be given in rev-vdW-DF2, r²SCAN+rVV10, optB88-vdW and RPBE. The precursor's carbon has no sink in the model's main runs, so any that stays shuts the face, and limits the growth by assumption. A lack of deposition by the precursor alone, or a window's upper end, is therefore no sign that it's stable. In the other limit, if its carbon can also become graphite with no barrier, which may be too easy, the precursor alone first goes on depositing at 175 °C in rev-vdW-DF2. Only bare C atoms and chains become graphite, so any other fragments can jam the face, and delay that by over 100 K."}, {"member": "Rh(acac)(CO)2", "note": "No temperature can be given in rev-vdW-DF2, r²SCAN+rVV10, optB88-vdW and RPBE. The precursor's carbon has no sink in the model's main runs, so any that stays shuts the face, and limits the growth by assumption. A lack of deposition by the precursor alone, or a window's upper end, is therefore no sign that it's stable. In the other limit, if its carbon can also become graphite with no barrier, which may be too easy, the precursor alone first goes on depositing at 125 °C in rev-vdW-DF2. Only bare C atoms and chains become graphite, so any other fragments can jam the face, and delay that by over 100 K. Near or below the simulated amounts of C*, DFT's layers rebuild the face or react, so their saturation is unsure, and a real face may go on reacting."}, {"member": "Rh(acac)(cod)", "note": "No temperature can be given in rev-vdW-DF2, r²SCAN+rVV10, optB88-vdW and RPBE. The precursor's carbon has no sink in the model's main runs, so any that stays shuts the face, and limits the growth by assumption. A lack of deposition by the precursor alone, or a window's upper end, is therefore no sign that it's stable. In the other limit, if its carbon can also become graphite with no barrier, which may be too easy, the precursor alone first goes on depositing at 275 °C in rev-vdW-DF2. Only bare C atoms and chains become graphite, so any other fragments can jam the face, and delay that by over 100 K. Near or below the simulated amounts of C*, DFT's layers rebuild the face or react, so their saturation is unsure, and a real face may go on reacting."}, {"member": "Rh(acac)3", "note": "No temperature can be given in rev-vdW-DF2, r²SCAN+rVV10, optB88-vdW and RPBE. The precursor's carbon has no sink in the model's main runs, so any that stays shuts the face, and limits the growth by assumption. A lack of deposition by the precursor alone, or a window's upper end, is therefore no sign that it's stable. In the other limit, if its carbon can also become graphite with no barrier, which may be too easy, the precursor alone first goes on depositing at 225 °C in rev-vdW-DF2. Only bare C atoms and chains become graphite, so any other fragments can jam the face, and delay that by over 100 K."}, {"member": "Rh(hfac)(CO)2", "note": "No temperature can be given in rev-vdW-DF2, r²SCAN+rVV10, optB88-vdW and RPBE. The precursor's carbon has no sink in the model's main runs, so any that stays shuts the face, and limits the growth by assumption. A lack of deposition by the precursor alone, or a window's upper end, is therefore no sign that it's stable. In the other limit, if its carbon can also become graphite with no barrier, which may be too easy, the precursor alone still stops up to 650 °C in rev-vdW-DF2. Other residues, or fragments that don't reach bare C, can still shut the face, so that is no sign of stability either."}, {"member": "[RhCl(CO)2]2", "note": "The precursor's carbon has no sink in the model's main runs, so any that stays shuts the face, and limits the growth by assumption. A lack of deposition by the precursor alone, or a window's upper end, is therefore no sign that it's stable. In the other limit, if its carbon can also become graphite with no barrier, which may be too easy, the precursor alone first goes on depositing at 200 °C in rev-vdW-DF2. Only bare C atoms and chains become graphite, so any other fragments can jam the face, and delay that by over 100 K. RhCl3 (which is assumed to be as volatile as RhI3) leaves as fast as its vapour pressure in the model allows at 475 to 575 °C in rev-vdW-DF2; 550 to 650 °C in r²SCAN+rVV10; 525 to 650 °C in optB88-vdW. That rate is an upper bound, and the pressure can be several powers of ten off, so any etching, onset or end of growth there is unsure.", "rev-vdW-DF2": 473.0, "r²SCAN+rVV10": 548.0, "optB88-vdW": 473.0, "RPBE": 448.0}, {"member": "[RhCl(PF3)2]2", "rev-vdW-DF2": 623.0, "r²SCAN+rVV10": 698.0, "optB88-vdW": 648.0, "RPBE": 598.0}], "agreement": {"margin": 25.0, "all methods but RPBE": {"on_each_member's_sign": {"agree": 2, "disagree": 0}, "on_each_pair's_order": {"agree": 1, "disagree": 0}}, "all methods": {"on_each_member's_sign": {"agree": 2, "disagree": 0}, "on_each_pair's_order": {"agree": 1, "disagree": 0}}, "r²SCAN+rVV10 against rev-vdW-DF2": {"on_each_member's_sign": {"agree": 2, "disagree": 0}, "on_each_pair's_order": {"agree": 1, "disagree": 0}, "mean_difference": 75.0, "mean_absolute_difference_as_percent_of_the_mean_size": 13.7, "mean_absolute_difference_in_changes_between_members_as_percent_of_their_mean_size": 0.0}, "optB88-vdW against rev-vdW-DF2": {"on_each_member's_sign": {"agree": 2, "disagree": 0}, "on_each_pair's_order": {"agree": 1, "disagree": 0}, "mean_difference": 12.5, "mean_absolute_difference_as_percent_of_the_mean_size": 2.3, "mean_absolute_difference_in_changes_between_members_as_percent_of_their_mean_size": 16.7}, "RPBE against rev-vdW-DF2": {"on_each_member's_sign": {"agree": 2, "disagree": 0}, "on_each_pair's_order": {"agree": 1, "disagree": 0}, "mean_difference": -25.0, "mean_absolute_difference_as_percent_of_the_mean_size": 4.6, "mean_absolute_difference_in_changes_between_members_as_percent_of_their_mean_size": 0.0}}}, {"quantity": "the lowest temperature at which one dose of the precursor by itself leaves a C atom a nm² in broken ligands, in K", "methods_and_checks": ["Our own mean-field simulations of thermal ALD on one face of the film, every 25 °C from 50 to 650 °C, with rate constants from plane-wave DFT: rev-vdW-DF2's structures and vibrations, and each functional's single points. Doses are 10 Pa of the precursor for 2 s and 100 Pa of each co-reactant for 10 s. optB88-vdW is close kin to rev-vdW-DF2, and RPBE has no dispersion, which can give a molecule a false barrier to landing. The model has only the film's own surface and buries free carbon only where a quantity says so, so it can miss the decomposition that ends a real window. It assumes that by-products never return, so that an uphill cycle can run, that a dose of Si or B limits itself, and that just one layer of a compound film can react in a cycle, and mixes freely. It also assumes that H and a co-reactant's own species don't crowd the precursor's, though in DFT's layers they do. Many windows rest on that, so a note gives rev-vdW-DF2's value with shared crowding where it differs. Each cycle has its own list of steps, whose choice can change a carbon-bearing precursor's growth hundreds of times, and decide whether there is any. A full layer can jam, since a step's products need their whole size in it, which can give a false lack of growth. Growth can be very sensitive to those sizes: making one residue 7% smaller cut one cycle's a hundredfold, and giving fragments that differ only in H their own sizes, in place of one, moved some onsets by over 200 K, in several functionals alike. Growth counts as the film's where it's near its composition, the precursor doesn't go on depositing with its residues, and no one foreign solid stays favoured, with over one atom a nm² of its foreign elements on the face, through all the doses (in unlimited growth, the precursor's) of the last cycle, or of most of the last ones where they swing. One usually is after some dose, so a real film may be impure. Growth doesn't count as self-limited where a longer dose of the precursor, or of a co-reactant with Al or Zn, was found to raise the deposit steeply, to several layers. All four functionals put every checked deposition from a halide, a carbonyl or RuO4 too far uphill, by about half of its enthalpy's mean size, so a lack of growth, or etching, may be false even where they agree. This model missed our pass mark against published processes (70% of each outcome right, and temperatures within 50 K, better than guessing their median and 75% in order). So did an earlier version, whose cases guided its changes. It ran at its own doses, on flat faces, and is fitted to no case, but wasn't built blind to any. Growth counted, self-limited or not, at any temperature that the paper tried, unless one foreign solid stayed favoured. The figures are rev-vdW-DF2's. Its new cases are too few for a pass. Of 6 processes that grew the metal, it grew it in 3, but all of those are just old cases with one more dose. In 6 that grew an oxide or a nitride, it grew no metal, but nothing else either. For 7 precursors, its temperatures of decomposition were a mean 219 K from the published ones (42% of the absolute temperature; +162 K with its sign), or 120 K (23%; +40 K) if their carbon can become graphite, against 85 K for guessing their median. Many of the published ones are only upper bounds, and one is disputed. On the old cases, which are no test of the changes, it grew the metal in 19 of the 24 that did (RPBE in 4, and rev-vdW-DF2 in 2 if every adsorbate crowds every other), and wrongly in 3 of the 11 that didn't. It was off by 78 K (16%; +58 K) in 18 lowest reported temperatures of growth, against 47 K for guessing, and by 267 K (50%; +255 K) in 8 of decomposition, or 126 K (24%; +37 K) with graphite, against 86 K. Temperatures outside 50 to 650 °C count as those ends, and without graphite 9 of the 15 precursors didn't decompose below 650 °C. Most of the processes that grew the metal burn the ligands of Ru, Rh or Ir, and none confirms the model's growth from a chloride, or of a silicide or an aluminide. The model also missed our pass mark on published processes for Co, Cu, Ni, Pt, W and four nitrides, with no silicide or aluminide among them. They were listed beforehand, but the model was then changed after runs on closely related cycles, and a few weren't calculated. In rev-vdW-DF2 it grew the metal in 13 of 15 that did (7 if every adsorbate crowds every other, and 4 in RPBE), though two of those were only a Cu precursor's own decomposition. The count stayed at 13 until more of nitrogen's steps were added, which made it 14, but that came after these results had been seen, so the gain is no test. It grew the metal in just 2 of 12 more that had been set aside as poorer tests. It grew a conducting nitride in 2 of 10 that did, and only from 450 °C. Of 28 that gave an oxide, another nitride or nothing, it wrongly grew the conductor in 11 (4 with that crowding), and nothing in 14. With O₂ or O₃ as the only co-reactant, all 12 processes of Co, Cu, Ni and W really gave oxides, but it gave the metal in 7. It was off by a mean 122 K (23% of the absolute temperature; +89 K with its sign) in 11 lowest reported temperatures of growth, most of all on the nitrides, against 79 K for guessing their median. In 11 temperatures of decomposition, many only bounds and none on Cu or Ni, it was off by 264 K (51%; +264 K), or 135 K (26%; +84 K) with graphite, against 66 K. Those figures count as 650 °C the 2 that didn't grow below that, and the 7 that didn't decompose (1 with graphite)."], "members": [{"member": "Rh(C2H4)2(acac)", "note": "None up to 923 K in RPBE. Perhaps lower in rev-vdW-DF2, r²SCAN+rVV10 and optB88-vdW. The precursor's carbon has no sink in the model's main runs, so any that stays shuts the face, and limits the growth by assumption. A lack of deposition by the precursor alone, or a window's upper end, is therefore no sign that it's stable. In the other limit, if its carbon can also become graphite with no barrier, which may be too easy, the precursor alone first goes on depositing at 175 °C in rev-vdW-DF2. Only bare C atoms and chains become graphite, so any other fragments can jam the face, and delay that by over 100 K.", "rev-vdW-DF2": 323.0, "r²SCAN+rVV10": 323.0, "optB88-vdW": 323.0}, {"member": "Rh(acac)(CO)2", "note": "Perhaps lower in rev-vdW-DF2, r²SCAN+rVV10, optB88-vdW and RPBE. The precursor's carbon has no sink in the model's main runs, so any that stays shuts the face, and limits the growth by assumption. A lack of deposition by the precursor alone, or a window's upper end, is therefore no sign that it's stable. In the other limit, if its carbon can also become graphite with no barrier, which may be too easy, the precursor alone first goes on depositing at 125 °C in rev-vdW-DF2. Only bare C atoms and chains become graphite, so any other fragments can jam the face, and delay that by over 100 K. Near or below the simulated amounts of C*, DFT's layers rebuild the face or react, so their saturation is unsure, and a real face may go on reacting.", "rev-vdW-DF2": 323.0, "r²SCAN+rVV10": 323.0, "optB88-vdW": 323.0, "RPBE": 323.0}, {"member": "Rh(acac)(cod)", "note": "None up to 923 K in RPBE. Perhaps lower in rev-vdW-DF2, r²SCAN+rVV10 and optB88-vdW. The precursor's carbon has no sink in the model's main runs, so any that stays shuts the face, and limits the growth by assumption. A lack of deposition by the precursor alone, or a window's upper end, is therefore no sign that it's stable. In the other limit, if its carbon can also become graphite with no barrier, which may be too easy, the precursor alone first goes on depositing at 275 °C in rev-vdW-DF2. Only bare C atoms and chains become graphite, so any other fragments can jam the face, and delay that by over 100 K. Near or below the simulated amounts of C*, DFT's layers rebuild the face or react, so their saturation is unsure, and a real face may go on reacting.", "rev-vdW-DF2": 323.0, "r²SCAN+rVV10": 323.0, "optB88-vdW": 323.0}, {"member": "Rh(acac)3", "note": "None up to 923 K in RPBE. Perhaps lower in rev-vdW-DF2, r²SCAN+rVV10 and optB88-vdW. The precursor's carbon has no sink in the model's main runs, so any that stays shuts the face, and limits the growth by assumption. A lack of deposition by the precursor alone, or a window's upper end, is therefore no sign that it's stable. In the other limit, if its carbon can also become graphite with no barrier, which may be too easy, the precursor alone first goes on depositing at 225 °C in rev-vdW-DF2. Only bare C atoms and chains become graphite, so any other fragments can jam the face, and delay that by over 100 K.", "rev-vdW-DF2": 323.0, "r²SCAN+rVV10": 323.0, "optB88-vdW": 323.0}, {"member": "Rh(hfac)(CO)2", "note": "Perhaps lower in rev-vdW-DF2, r²SCAN+rVV10, optB88-vdW and RPBE. The precursor's carbon has no sink in the model's main runs, so any that stays shuts the face, and limits the growth by assumption. A lack of deposition by the precursor alone, or a window's upper end, is therefore no sign that it's stable. In the other limit, if its carbon can also become graphite with no barrier, which may be too easy, the precursor alone still stops up to 650 °C in rev-vdW-DF2. Other residues, or fragments that don't reach bare C, can still shut the face, so that is no sign of stability either.", "rev-vdW-DF2": 323.0, "r²SCAN+rVV10": 323.0, "optB88-vdW": 323.0, "RPBE": 323.0}, {"member": "[RhCl(CO)2]2", "note": "None up to 923 K in rev-vdW-DF2, r²SCAN+rVV10, optB88-vdW and RPBE. The precursor's carbon has no sink in the model's main runs, so any that stays shuts the face, and limits the growth by assumption. A lack of deposition by the precursor alone, or a window's upper end, is therefore no sign that it's stable. In the other limit, if its carbon can also become graphite with no barrier, which may be too easy, the precursor alone first goes on depositing at 200 °C in rev-vdW-DF2. Only bare C atoms and chains become graphite, so any other fragments can jam the face, and delay that by over 100 K. RhCl3 (which is assumed to be as volatile as RhI3) leaves as fast as its vapour pressure in the model allows at 475 to 575 °C in rev-vdW-DF2; 550 to 650 °C in r²SCAN+rVV10; 525 to 650 °C in optB88-vdW. That rate is an upper bound, and the pressure can be several powers of ten off, so any etching, onset or end of growth there is unsure."}], "agreement": {"margin": 25.0, "all methods but RPBE": {"on_each_member's_sign": {"agree": 5, "disagree": 0}, "on_each_pair's_order": {"agree": 0, "disagree": 0, "too_close_to_tell": 10}}, "all methods": {"on_each_member's_sign": {"agree": 5, "disagree": 0}, "on_each_pair's_order": {"agree": 0, "disagree": 0, "too_close_to_tell": 10}}, "r²SCAN+rVV10 against rev-vdW-DF2": {"on_each_member's_sign": {"agree": 5, "disagree": 0}, "on_each_pair's_order": {"agree": 0, "disagree": 0, "too_close_to_tell": 10}, "mean_difference": 0.0, "mean_absolute_difference_as_percent_of_the_mean_size": 0.0, "mean_absolute_difference_in_changes_between_members_as_percent_of_their_mean_size": null}, "optB88-vdW against rev-vdW-DF2": {"on_each_member's_sign": {"agree": 5, "disagree": 0}, "on_each_pair's_order": {"agree": 0, "disagree": 0, "too_close_to_tell": 10}, "mean_difference": 0.0, "mean_absolute_difference_as_percent_of_the_mean_size": 0.0, "mean_absolute_difference_in_changes_between_members_as_percent_of_their_mean_size": null}, "RPBE against rev-vdW-DF2": {"on_each_member's_sign": {"agree": 2, "disagree": 0}, "on_each_pair's_order": {"agree": 0, "disagree": 0, "too_close_to_tell": 1}, "mean_difference": 0.0, "mean_absolute_difference_as_percent_of_the_mean_size": 0.0, "mean_absolute_difference_in_changes_between_members_as_percent_of_their_mean_size": null}}}, {"quantity": "the lowest temperature at which the precursor by itself goes on depositing if its carbon can also become graphite with no barrier, in K", "methods_and_checks": ["Our own mean-field simulations of thermal ALD on one face of the film, every 25 °C from 50 to 650 °C, with rate constants from plane-wave DFT: rev-vdW-DF2's structures and vibrations, and each functional's single points. Doses are 10 Pa of the precursor for 2 s and 100 Pa of each co-reactant for 10 s. optB88-vdW is close kin to rev-vdW-DF2, and RPBE has no dispersion, which can give a molecule a false barrier to landing. The model has only the film's own surface and buries free carbon only where a quantity says so, so it can miss the decomposition that ends a real window. It assumes that by-products never return, so that an uphill cycle can run, that a dose of Si or B limits itself, and that just one layer of a compound film can react in a cycle, and mixes freely. It also assumes that H and a co-reactant's own species don't crowd the precursor's, though in DFT's layers they do. Many windows rest on that, so a note gives rev-vdW-DF2's value with shared crowding where it differs. Each cycle has its own list of steps, whose choice can change a carbon-bearing precursor's growth hundreds of times, and decide whether there is any. A full layer can jam, since a step's products need their whole size in it, which can give a false lack of growth. Growth can be very sensitive to those sizes: making one residue 7% smaller cut one cycle's a hundredfold, and giving fragments that differ only in H their own sizes, in place of one, moved some onsets by over 200 K, in several functionals alike. Growth counts as the film's where it's near its composition, the precursor doesn't go on depositing with its residues, and no one foreign solid stays favoured, with over one atom a nm² of its foreign elements on the face, through all the doses (in unlimited growth, the precursor's) of the last cycle, or of most of the last ones where they swing. One usually is after some dose, so a real film may be impure. Growth doesn't count as self-limited where a longer dose of the precursor, or of a co-reactant with Al or Zn, was found to raise the deposit steeply, to several layers. All four functionals put every checked deposition from a halide, a carbonyl or RuO4 too far uphill, by about half of its enthalpy's mean size, so a lack of growth, or etching, may be false even where they agree. This model missed our pass mark against published processes (70% of each outcome right, and temperatures within 50 K, better than guessing their median and 75% in order). So did an earlier version, whose cases guided its changes. It ran at its own doses, on flat faces, and is fitted to no case, but wasn't built blind to any. Growth counted, self-limited or not, at any temperature that the paper tried, unless one foreign solid stayed favoured. The figures are rev-vdW-DF2's. Its new cases are too few for a pass. Of 6 processes that grew the metal, it grew it in 3, but all of those are just old cases with one more dose. In 6 that grew an oxide or a nitride, it grew no metal, but nothing else either. For 7 precursors, its temperatures of decomposition were a mean 219 K from the published ones (42% of the absolute temperature; +162 K with its sign), or 120 K (23%; +40 K) if their carbon can become graphite, against 85 K for guessing their median. Many of the published ones are only upper bounds, and one is disputed. On the old cases, which are no test of the changes, it grew the metal in 19 of the 24 that did (RPBE in 4, and rev-vdW-DF2 in 2 if every adsorbate crowds every other), and wrongly in 3 of the 11 that didn't. It was off by 78 K (16%; +58 K) in 18 lowest reported temperatures of growth, against 47 K for guessing, and by 267 K (50%; +255 K) in 8 of decomposition, or 126 K (24%; +37 K) with graphite, against 86 K. Temperatures outside 50 to 650 °C count as those ends, and without graphite 9 of the 15 precursors didn't decompose below 650 °C. Most of the processes that grew the metal burn the ligands of Ru, Rh or Ir, and none confirms the model's growth from a chloride, or of a silicide or an aluminide. The model also missed our pass mark on published processes for Co, Cu, Ni, Pt, W and four nitrides, with no silicide or aluminide among them. They were listed beforehand, but the model was then changed after runs on closely related cycles, and a few weren't calculated. In rev-vdW-DF2 it grew the metal in 13 of 15 that did (7 if every adsorbate crowds every other, and 4 in RPBE), though two of those were only a Cu precursor's own decomposition. The count stayed at 13 until more of nitrogen's steps were added, which made it 14, but that came after these results had been seen, so the gain is no test. It grew the metal in just 2 of 12 more that had been set aside as poorer tests. It grew a conducting nitride in 2 of 10 that did, and only from 450 °C. Of 28 that gave an oxide, another nitride or nothing, it wrongly grew the conductor in 11 (4 with that crowding), and nothing in 14. With O₂ or O₃ as the only co-reactant, all 12 processes of Co, Cu, Ni and W really gave oxides, but it gave the metal in 7. It was off by a mean 122 K (23% of the absolute temperature; +89 K with its sign) in 11 lowest reported temperatures of growth, most of all on the nitrides, against 79 K for guessing their median. In 11 temperatures of decomposition, many only bounds and none on Cu or Ni, it was off by 264 K (51%; +264 K), or 135 K (26%; +84 K) with graphite, against 66 K. Those figures count as 650 °C the 2 that didn't grow below that, and the 7 that didn't decompose (1 with graphite)."], "members": [{"member": "Rh(C2H4)2(acac)", "note": "No temperature can be given in RPBE. The precursor's carbon has no sink in the model's main runs, so any that stays shuts the face, and limits the growth by assumption. A lack of deposition by the precursor alone, or a window's upper end, is therefore no sign that it's stable. In the other limit, if its carbon can also become graphite with no barrier, which may be too easy, the precursor alone first goes on depositing at 175 °C in rev-vdW-DF2. Only bare C atoms and chains become graphite, so any other fragments can jam the face, and delay that by over 100 K.", "rev-vdW-DF2": 448.0, "r²SCAN+rVV10": 473.0, "optB88-vdW": 423.0}, {"member": "Rh(acac)(CO)2", "note": "The precursor's carbon has no sink in the model's main runs, so any that stays shuts the face, and limits the growth by assumption. A lack of deposition by the precursor alone, or a window's upper end, is therefore no sign that it's stable. In the other limit, if its carbon can also become graphite with no barrier, which may be too easy, the precursor alone first goes on depositing at 125 °C in rev-vdW-DF2. Only bare C atoms and chains become graphite, so any other fragments can jam the face, and delay that by over 100 K. Near or below the simulated amounts of C*, DFT's layers rebuild the face or react, so their saturation is unsure, and a real face may go on reacting.", "rev-vdW-DF2": 398.0, "r²SCAN+rVV10": 448.0, "optB88-vdW": 448.0, "RPBE": 398.0}, {"member": "Rh(acac)(cod)", "note": "No temperature can be given in RPBE. The precursor's carbon has no sink in the model's main runs, so any that stays shuts the face, and limits the growth by assumption. A lack of deposition by the precursor alone, or a window's upper end, is therefore no sign that it's stable. In the other limit, if its carbon can also become graphite with no barrier, which may be too easy, the precursor alone first goes on depositing at 275 °C in rev-vdW-DF2. Only bare C atoms and chains become graphite, so any other fragments can jam the face, and delay that by over 100 K. Near or below the simulated amounts of C*, DFT's layers rebuild the face or react, so their saturation is unsure, and a real face may go on reacting.", "rev-vdW-DF2": 548.0, "r²SCAN+rVV10": 598.0, "optB88-vdW": 548.0}, {"member": "Rh(acac)3", "note": "No temperature can be given in RPBE. The precursor's carbon has no sink in the model's main runs, so any that stays shuts the face, and limits the growth by assumption. A lack of deposition by the precursor alone, or a window's upper end, is therefore no sign that it's stable. In the other limit, if its carbon can also become graphite with no barrier, which may be too easy, the precursor alone first goes on depositing at 225 °C in rev-vdW-DF2. Only bare C atoms and chains become graphite, so any other fragments can jam the face, and delay that by over 100 K.", "rev-vdW-DF2": 498.0, "r²SCAN+rVV10": 523.0, "optB88-vdW": 473.0}, {"member": "Rh(hfac)(CO)2", "note": "No temperature can be given in rev-vdW-DF2, r²SCAN+rVV10, optB88-vdW and RPBE. The precursor's carbon has no sink in the model's main runs, so any that stays shuts the face, and limits the growth by assumption. A lack of deposition by the precursor alone, or a window's upper end, is therefore no sign that it's stable. In the other limit, if its carbon can also become graphite with no barrier, which may be too easy, the precursor alone still stops up to 650 °C in rev-vdW-DF2. Other residues, or fragments that don't reach bare C, can still shut the face, so that is no sign of stability either."}, {"member": "[RhCl(CO)2]2", "note": "The precursor's carbon has no sink in the model's main runs, so any that stays shuts the face, and limits the growth by assumption. A lack of deposition by the precursor alone, or a window's upper end, is therefore no sign that it's stable. In the other limit, if its carbon can also become graphite with no barrier, which may be too easy, the precursor alone first goes on depositing at 200 °C in rev-vdW-DF2. Only bare C atoms and chains become graphite, so any other fragments can jam the face, and delay that by over 100 K. RhCl3 (which is assumed to be as volatile as RhI3) leaves as fast as its vapour pressure in the model allows at 475 to 575 °C in rev-vdW-DF2; 550 to 650 °C in r²SCAN+rVV10; 525 to 650 °C in optB88-vdW. That rate is an upper bound, and the pressure can be several powers of ten off, so any etching, onset or end of growth there is unsure.", "rev-vdW-DF2": 473.0, "r²SCAN+rVV10": 548.0, "optB88-vdW": 473.0, "RPBE": 448.0}], "agreement": {"margin": 25.0, "all methods but RPBE": {"on_each_member's_sign": {"agree": 5, "disagree": 0}, "on_each_pair's_order": {"agree": 5, "disagree": 0, "too_close_to_tell": 5}}, "all methods": {"on_each_member's_sign": {"agree": 5, "disagree": 0}, "on_each_pair's_order": {"agree": 5, "disagree": 0, "too_close_to_tell": 5}}, "r²SCAN+rVV10 against rev-vdW-DF2": {"on_each_member's_sign": {"agree": 5, "disagree": 0}, "on_each_pair's_order": {"agree": 7, "disagree": 0, "too_close_to_tell": 3}, "mean_difference": 45.0, "mean_absolute_difference_as_percent_of_the_mean_size": 9.5, "mean_absolute_difference_in_changes_between_members_as_percent_of_their_mean_size": 35.7}, "optB88-vdW against rev-vdW-DF2": {"on_each_member's_sign": {"agree": 5, "disagree": 0}, "on_each_pair's_order": {"agree": 5, "disagree": 0, "too_close_to_tell": 5}, "mean_difference": 0.0, "mean_absolute_difference_as_percent_of_the_mean_size": 4.2, "mean_absolute_difference_in_changes_between_members_as_percent_of_their_mean_size": 50.0}, "RPBE against rev-vdW-DF2": {"on_each_member's_sign": {"agree": 2, "disagree": 0}, "on_each_pair's_order": {"agree": 1, "disagree": 0}, "mean_difference": -12.5, "mean_absolute_difference_as_percent_of_the_mean_size": 2.9, "mean_absolute_difference_in_changes_between_members_as_percent_of_their_mean_size": 33.3}}}, {"quantity": "the width of the film's window of self-limited growth up to 400 °C, in K (25 for each temperature in it)", "methods_and_checks": ["Our own mean-field simulations of thermal ALD on one face of the film, every 25 °C from 50 to 650 °C, with rate constants from plane-wave DFT: rev-vdW-DF2's structures and vibrations, and each functional's single points. Doses are 10 Pa of the precursor for 2 s and 100 Pa of each co-reactant for 10 s. optB88-vdW is close kin to rev-vdW-DF2, and RPBE has no dispersion, which can give a molecule a false barrier to landing. The model has only the film's own surface and buries free carbon only where a quantity says so, so it can miss the decomposition that ends a real window. It assumes that by-products never return, so that an uphill cycle can run, that a dose of Si or B limits itself, and that just one layer of a compound film can react in a cycle, and mixes freely. It also assumes that H and a co-reactant's own species don't crowd the precursor's, though in DFT's layers they do. Many windows rest on that, so a note gives rev-vdW-DF2's value with shared crowding where it differs. Each cycle has its own list of steps, whose choice can change a carbon-bearing precursor's growth hundreds of times, and decide whether there is any. A full layer can jam, since a step's products need their whole size in it, which can give a false lack of growth. Growth can be very sensitive to those sizes: making one residue 7% smaller cut one cycle's a hundredfold, and giving fragments that differ only in H their own sizes, in place of one, moved some onsets by over 200 K, in several functionals alike. Growth counts as the film's where it's near its composition, the precursor doesn't go on depositing with its residues, and no one foreign solid stays favoured, with over one atom a nm² of its foreign elements on the face, through all the doses (in unlimited growth, the precursor's) of the last cycle, or of most of the last ones where they swing. One usually is after some dose, so a real film may be impure. Growth doesn't count as self-limited where a longer dose of the precursor, or of a co-reactant with Al or Zn, was found to raise the deposit steeply, to several layers. All four functionals put every checked deposition from a halide, a carbonyl or RuO4 too far uphill, by about half of its enthalpy's mean size, so a lack of growth, or etching, may be false even where they agree. This model missed our pass mark against published processes (70% of each outcome right, and temperatures within 50 K, better than guessing their median and 75% in order). So did an earlier version, whose cases guided its changes. It ran at its own doses, on flat faces, and is fitted to no case, but wasn't built blind to any. Growth counted, self-limited or not, at any temperature that the paper tried, unless one foreign solid stayed favoured. The figures are rev-vdW-DF2's. Its new cases are too few for a pass. Of 6 processes that grew the metal, it grew it in 3, but all of those are just old cases with one more dose. In 6 that grew an oxide or a nitride, it grew no metal, but nothing else either. For 7 precursors, its temperatures of decomposition were a mean 219 K from the published ones (42% of the absolute temperature; +162 K with its sign), or 120 K (23%; +40 K) if their carbon can become graphite, against 85 K for guessing their median. Many of the published ones are only upper bounds, and one is disputed. On the old cases, which are no test of the changes, it grew the metal in 19 of the 24 that did (RPBE in 4, and rev-vdW-DF2 in 2 if every adsorbate crowds every other), and wrongly in 3 of the 11 that didn't. It was off by 78 K (16%; +58 K) in 18 lowest reported temperatures of growth, against 47 K for guessing, and by 267 K (50%; +255 K) in 8 of decomposition, or 126 K (24%; +37 K) with graphite, against 86 K. Temperatures outside 50 to 650 °C count as those ends, and without graphite 9 of the 15 precursors didn't decompose below 650 °C. Most of the processes that grew the metal burn the ligands of Ru, Rh or Ir, and none confirms the model's growth from a chloride, or of a silicide or an aluminide. The model also missed our pass mark on published processes for Co, Cu, Ni, Pt, W and four nitrides, with no silicide or aluminide among them. They were listed beforehand, but the model was then changed after runs on closely related cycles, and a few weren't calculated. In rev-vdW-DF2 it grew the metal in 13 of 15 that did (7 if every adsorbate crowds every other, and 4 in RPBE), though two of those were only a Cu precursor's own decomposition. The count stayed at 13 until more of nitrogen's steps were added, which made it 14, but that came after these results had been seen, so the gain is no test. It grew the metal in just 2 of 12 more that had been set aside as poorer tests. It grew a conducting nitride in 2 of 10 that did, and only from 450 °C. Of 28 that gave an oxide, another nitride or nothing, it wrongly grew the conductor in 11 (4 with that crowding), and nothing in 14. With O₂ or O₃ as the only co-reactant, all 12 processes of Co, Cu, Ni and W really gave oxides, but it gave the metal in 7. It was off by a mean 122 K (23% of the absolute temperature; +89 K with its sign) in 11 lowest reported temperatures of growth, most of all on the nitrides, against 79 K for guessing their median. In 11 temperatures of decomposition, many only bounds and none on Cu or Ni, it was off by 264 K (51%; +264 K), or 135 K (26%; +84 K) with graphite, against 66 K. Those figures count as 650 °C the 2 that didn't grow below that, and the 7 that didn't decompose (1 with graphite)."], "members": [{"member": "Rh(C2H4)2(acac)", "note": "The precursor's carbon has no sink in the model's main runs, so any that stays shuts the face, and limits the growth by assumption. A lack of deposition by the precursor alone, or a window's upper end, is therefore no sign that it's stable. In the other limit, if its carbon can also become graphite with no barrier, which may be too easy, the precursor alone first goes on depositing at 175 °C in rev-vdW-DF2. Only bare C atoms and chains become graphite, so any other fragments can jam the face, and delay that by over 100 K.", "rev-vdW-DF2": 0.0, "r²SCAN+rVV10": 0.0, "optB88-vdW": 0.0, "RPBE": 0.0}, {"member": "Rh(acac)(CO)2", "note": "The precursor's carbon has no sink in the model's main runs, so any that stays shuts the face, and limits the growth by assumption. A lack of deposition by the precursor alone, or a window's upper end, is therefore no sign that it's stable. In the other limit, if its carbon can also become graphite with no barrier, which may be too easy, the precursor alone first goes on depositing at 125 °C in rev-vdW-DF2. Only bare C atoms and chains become graphite, so any other fragments can jam the face, and delay that by over 100 K. Near or below the simulated amounts of C*, DFT's layers rebuild the face or react, so their saturation is unsure, and a real face may go on reacting.", "rev-vdW-DF2": 0.0, "r²SCAN+rVV10": 0.0, "optB88-vdW": 0.0, "RPBE": 0.0}, {"member": "Rh(acac)(cod)", "note": "The precursor's carbon has no sink in the model's main runs, so any that stays shuts the face, and limits the growth by assumption. A lack of deposition by the precursor alone, or a window's upper end, is therefore no sign that it's stable. In the other limit, if its carbon can also become graphite with no barrier, which may be too easy, the precursor alone first goes on depositing at 275 °C in rev-vdW-DF2. Only bare C atoms and chains become graphite, so any other fragments can jam the face, and delay that by over 100 K. Near or below the simulated amounts of C*, DFT's layers rebuild the face or react, so their saturation is unsure, and a real face may go on reacting.", "rev-vdW-DF2": 0.0, "r²SCAN+rVV10": 0.0, "optB88-vdW": 0.0, "RPBE": 0.0}, {"member": "Rh(acac)3", "note": "The precursor's carbon has no sink in the model's main runs, so any that stays shuts the face, and limits the growth by assumption. A lack of deposition by the precursor alone, or a window's upper end, is therefore no sign that it's stable. In the other limit, if its carbon can also become graphite with no barrier, which may be too easy, the precursor alone first goes on depositing at 225 °C in rev-vdW-DF2. Only bare C atoms and chains become graphite, so any other fragments can jam the face, and delay that by over 100 K.", "rev-vdW-DF2": 0.0, "r²SCAN+rVV10": 0.0, "optB88-vdW": 0.0, "RPBE": 0.0}, {"member": "Rh(hfac)(CO)2", "note": "The precursor's carbon has no sink in the model's main runs, so any that stays shuts the face, and limits the growth by assumption. A lack of deposition by the precursor alone, or a window's upper end, is therefore no sign that it's stable. In the other limit, if its carbon can also become graphite with no barrier, which may be too easy, the precursor alone still stops up to 650 °C in rev-vdW-DF2. Other residues, or fragments that don't reach bare C, can still shut the face, so that is no sign of stability either.", "rev-vdW-DF2": 0.0, "r²SCAN+rVV10": 0.0, "optB88-vdW": 0.0, "RPBE": 0.0}, {"member": "[RhCl(CO)2]2", "note": "The precursor's carbon has no sink in the model's main runs, so any that stays shuts the face, and limits the growth by assumption. A lack of deposition by the precursor alone, or a window's upper end, is therefore no sign that it's stable. In the other limit, if its carbon can also become graphite with no barrier, which may be too easy, the precursor alone first goes on depositing at 200 °C in rev-vdW-DF2. Only bare C atoms and chains become graphite, so any other fragments can jam the face, and delay that by over 100 K. RhCl3 (which is assumed to be as volatile as RhI3) leaves as fast as its vapour pressure in the model allows at 475 to 575 °C in rev-vdW-DF2; 550 to 650 °C in r²SCAN+rVV10; 525 to 650 °C in optB88-vdW. That rate is an upper bound, and the pressure can be several powers of ten off, so any etching, onset or end of growth there is unsure. At 125 to 200 °C in rev-vdW-DF2; 150 to 275 °C in r²SCAN+rVV10; 200 °C in optB88-vdW; 150 to 175 °C in RPBE growth counts as unlimited only because it's over 30 atoms a nm². It may be saturated, since one layer of Si or B can reduce about 70. At 75 °C in optB88-vdW the cycles don't settle, but swing, and their mean is given. Such swings need the model's uniform layer, and may not be real.", "rev-vdW-DF2": 0.0, "r²SCAN+rVV10": 0.0, "optB88-vdW": 0.0, "RPBE": 0.0}, {"member": "[RhCl(PF3)2]2", "note": "At 50 to 125 °C in r²SCAN+rVV10; 200 to 350 °C in RPBE growth counts as unlimited only because it's over 30 atoms a nm². It may be saturated, since one layer of Si or B can reduce about 70. Growth counts as self-limited at 150 to 500 °C in r²SCAN+rVV10, though it's unlimited at a lower temperature. Only thresholds tell the two apart, so it may still rise in step with the dose. At 50 °C in rev-vdW-DF2; 50 °C in RPBE the cycles don't settle, but swing, and their mean is given. Such swings need the model's uniform layer, and may not be real.", "rev-vdW-DF2": 0.0, "r²SCAN+rVV10": 0.0, "optB88-vdW": 50.0, "RPBE": 0.0}], "agreement": {"margin": 25.0, "all methods but RPBE": {"on_each_member's_sign": {"agree": 0, "disagree": 0, "too_close_to_tell": 7}, "on_each_pair's_order": {"agree": 0, "disagree": 0, "too_close_to_tell": 21}}, "all methods": {"on_each_member's_sign": {"agree": 0, "disagree": 0, "too_close_to_tell": 7}, "on_each_pair's_order": {"agree": 0, "disagree": 0, "too_close_to_tell": 21}}, "r²SCAN+rVV10 against rev-vdW-DF2": {"on_each_member's_sign": {"agree": 0, "disagree": 0, "too_close_to_tell": 7}, "on_each_pair's_order": {"agree": 0, "disagree": 0, "too_close_to_tell": 21}, "mean_difference": 0.0, "mean_absolute_difference_as_percent_of_the_mean_size": null, "mean_absolute_difference_in_changes_between_members_as_percent_of_their_mean_size": null}, "optB88-vdW against rev-vdW-DF2": {"on_each_member's_sign": {"agree": 0, "disagree": 0, "too_close_to_tell": 7}, "on_each_pair's_order": {"agree": 0, "disagree": 0, "too_close_to_tell": 21}, "mean_difference": 7.14, "mean_absolute_difference_as_percent_of_the_mean_size": null, "mean_absolute_difference_in_changes_between_members_as_percent_of_their_mean_size": null}, "RPBE against rev-vdW-DF2": {"on_each_member's_sign": {"agree": 0, "disagree": 0, "too_close_to_tell": 7}, "on_each_pair's_order": {"agree": 0, "disagree": 0, "too_close_to_tell": 21}, "mean_difference": 0.0, "mean_absolute_difference_as_percent_of_the_mean_size": null, "mean_absolute_difference_in_changes_between_members_as_percent_of_their_mean_size": null}}}]}